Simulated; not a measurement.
{"series": "Adsorption of NHx on bare C54-TiSi₂(001), beyond DFT", "what_changes": "the number of H", "about": "These values are gathered from the members' own records, and the series may have further members that aren't given here. A pair of members is compared in the methods that have both. The methods disagree on it if two put it in opposite orders, each by more than any stated margin, and it's otherwise too close to tell if one is within that margin. Signs are counted likewise. A percentage is null where the mean size is within the margin. Agreement between methods doesn't show that they're right.", "quantities": [{"quantity": "adsorption energy, in eV", "methods_and_checks": ["Plane-wave PAW DFT, with one adsorbate in a periodic slab's cell. A learned potential proposed the poses, r²SCAN+rVV10 relaxed the best, and the other functionals took its lowest structure, which they relaxed again on metals and left as it was elsewhere, so another form may be lower in them. Each value is for the lowest structure found in which the adsorbate stays whole, counted from the clean slab and the free adsorbate, and is negative for binding. A member that reacted in every start, or in effect in its lowest structure, is missing. Reactions weren't searched for and no barrier was calculated, so a member with no remark on a lower product may be only metastable too. Members can also differ in their cell, as each one's coverage shows, and unlike surfaces in their slab's thickness and in how fully they're ended. The methods beyond DFT are single points on r²SCAN+rVV10's structures. The RPA takes the whole slab and PBEsol's orbitals, and rSE adds renormalised single excitations. A CCSD(T)-corrected value is RPA+rSE's on the slab, or failing that r²SCAN+rVV10's, plus CCSD(T)'s difference from it on a capped cluster."], "members": [{"member": "N", "note": "0.6 per nm²; N bonded to the surface's Si at 1.75 Å; counted from a metastable form of the clean slab; in r²SCAN+rVV10 its class is unchecked against measurements; its own record has a doubt; in RPA its class is unchecked against measurements", "RPA": -6.38, "r²SCAN+rVV10": -6.68, "rev-vdW-DF2": -6.87, "optB88-vdW": -6.85, "RPBE": -6.35}, {"member": "NH2", "note": "0.6 per nm²; N bonded to the surface's Ti at 2.25 Å; counted from a metastable form of the clean slab; in r²SCAN+rVV10 its class is unchecked against measurements; in RPA its class is unchecked against measurements", "RPA": -3.5, "r²SCAN+rVV10": -3.66, "rev-vdW-DF2": -3.73, "optB88-vdW": -3.7, "RPBE": -3.16}, {"member": "NH3", "note": "0.6 per nm²; N bonded to the surface's Ti at 2.24 Å; counted from a metastable form of the clean slab; in r²SCAN+rVV10 its class is unchecked against measurements; in RPA its class is unchecked against measurements", "RPA": -1.19, "r²SCAN+rVV10": -1.36, "rev-vdW-DF2": -1.28, "RPBE": -0.85}], "agreement": {"margin": 0.05, "all methods": {"on_each_member's_sign": {"agree": 3, "disagree": 0}, "on_each_pair's_order": {"agree": 3, "disagree": 0}}, "r²SCAN+rVV10 against RPA": {"on_each_member's_sign": {"agree": 3, "disagree": 0}, "on_each_pair's_order": {"agree": 3, "disagree": 0}, "mean_difference": -0.21, "mean_absolute_difference_as_percent_of_the_mean_size": 5.7, "mean_absolute_difference_in_changes_between_members_as_percent_of_their_mean_size": 2.7}, "rev-vdW-DF2 against RPA": {"on_each_member's_sign": {"agree": 3, "disagree": 0}, "on_each_pair's_order": {"agree": 3, "disagree": 0}, "mean_difference": -0.27, "mean_absolute_difference_as_percent_of_the_mean_size": 7.3, "mean_absolute_difference_in_changes_between_members_as_percent_of_their_mean_size": 7.7}, "RPBE against RPA": {"on_each_member's_sign": {"agree": 3, "disagree": 0}, "on_each_pair's_order": {"agree": 3, "disagree": 0}, "mean_difference": 0.237, "mean_absolute_difference_as_percent_of_the_mean_size": 6.4, "mean_absolute_difference_in_changes_between_members_as_percent_of_their_mean_size": 6.0}, "optB88-vdW against RPA": {"on_each_member's_sign": {"agree": 2, "disagree": 0}, "on_each_pair's_order": {"agree": 1, "disagree": 0}, "mean_difference": -0.335, "mean_absolute_difference_as_percent_of_the_mean_size": 6.8, "mean_absolute_difference_in_changes_between_members_as_percent_of_their_mean_size": 9.4}}}]}